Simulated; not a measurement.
{"series": "Selective deposition: each precursor on a layer of SiMe₂(NMe₂)₂ [bis(dimethylamino)dimethylsilane] on β-Si₃N₄(0001) with 6.0 OH and 6.0 NH per nm²", "what_changes": "the precursor", "about": "These values are gathered from the members' own records, and the series may have further members that aren't given here. A pair of members is compared in the methods that have both. The methods disagree on it if two put it in opposite orders, each by more than any stated margin, and it's otherwise too close to tell if one is within that margin. Signs are counted likewise. A percentage is null where the mean size is within the margin. Agreement between methods doesn't show that they're right.", "quantities": [{"quantity": "the whole precursor's adsorption energy on the full layer, in eV", "methods_and_checks": ["Plane-wave PAW DFT on slabs in the DFT code. Learned potentials proposed the structures, r²SCAN+rVV10 converged them, and any other method is a single point on those. Energies have no zero-point terms. Each member has the fastest of its searched reactions, by transition-state theory at 250 °C and 10 Pa, so the sort can change along the series. A product can fall back until its by-product leaves, or until a further step uses it up, which is assumed to take a second. An H atom that splits off an arriving molecule on a metal is assumed not to return. The layer is one packing in a small periodic cell, on an ideal slab, and a missing molecule repeats in every cell. A real layer has a range of gaps, and boundaries and dirt, and can spread aside to make room. A co-reactant can also change it, as by hydrolysing a silane's remaining ligands. So these numbers don't say whether a real film grows. No barrier in a layer has been checked against a measurement. Forty cases on layers were searched again, from another seed and with twice the effort. In r²SCAN+rVV10, 76 bound states moved by 0.06 eV on average (5% of the binding), and three were lower by 0.2 to 0.9 eV. 126 reactions' tops moved by 0.15 eV (13% of their mean distance from the gas's level): 12 were lower by 0.2 to 1.3 eV, and 14 higher by 0.2 to 1.0. So the fastest rate at 250 °C moved over a hundredfold on 17 of 75 faces. Both searches share their potentials and their rules for sites, and can miss the same path. These are calculated steps on ideal slabs, and no forecast of whether or where a film grows, even where the methods agree. A rule that we built on such steps called 22 of 50 published cases of selective deposition rightly (44%), where always saying “no selectivity” gets 25."], "members": [{"member": "Hf(NMe₂)₄ [tetrakis(dimethylamido)hafnium]", "r²SCAN+rVV10": -0.57, "rev-vdW-DF2": -0.54, "optB88-vdW": -0.8, "HSE06-D3(BJ)": -0.67, "ωB97M-V": -0.64}, {"member": "HfCl₄ [hafnium tetrachloride]", "r²SCAN+rVV10": -0.83, "rev-vdW-DF2": -0.68, "optB88-vdW": -0.87, "HSE06-D3(BJ)": -0.88, "ωB97M-V": -0.96}, {"member": "MoCl₅ [molybdenum pentachloride]", "r²SCAN+rVV10": -0.66, "rev-vdW-DF2": -0.6, "optB88-vdW": -0.79, "HSE06-D3(BJ)": -0.59}, {"member": "MoO₂Cl₂ [dichlorodioxomolybdenum]", "r²SCAN+rVV10": -0.66, "rev-vdW-DF2": -0.54, "optB88-vdW": -0.67, "HSE06-D3(BJ)": -0.67}, {"member": "Ru(tmm)(CO)₃ [tricarbonyl(trimethylenemethane)ruthenium]", "r²SCAN+rVV10": -0.37, "rev-vdW-DF2": -0.35, "optB88-vdW": -0.57, "HSE06-D3(BJ)": -0.46, "ωB97M-V": -0.42}]}, {"quantity": "the energy of the fastest reaction's top on the full layer, from the reactants, in eV", "methods_and_checks": ["Plane-wave PAW DFT on slabs in the DFT code. Learned potentials proposed the structures, r²SCAN+rVV10 converged them, and any other method is a single point on those. Energies have no zero-point terms. Each member has the fastest of its searched reactions, by transition-state theory at 250 °C and 10 Pa, so the sort can change along the series. A product can fall back until its by-product leaves, or until a further step uses it up, which is assumed to take a second. An H atom that splits off an arriving molecule on a metal is assumed not to return. The layer is one packing in a small periodic cell, on an ideal slab, and a missing molecule repeats in every cell. A real layer has a range of gaps, and boundaries and dirt, and can spread aside to make room. A co-reactant can also change it, as by hydrolysing a silane's remaining ligands. So these numbers don't say whether a real film grows. No barrier in a layer has been checked against a measurement. Forty cases on layers were searched again, from another seed and with twice the effort. In r²SCAN+rVV10, 76 bound states moved by 0.06 eV on average (5% of the binding), and three were lower by 0.2 to 0.9 eV. 126 reactions' tops moved by 0.15 eV (13% of their mean distance from the gas's level): 12 were lower by 0.2 to 1.3 eV, and 14 higher by 0.2 to 1.0. So the fastest rate at 250 °C moved over a hundredfold on 17 of 75 faces. Both searches share their potentials and their rules for sites, and can miss the same path. These are calculated steps on ideal slabs, and no forecast of whether or where a film grows, even where the methods agree. A rule that we built on such steps called 22 of 50 published cases of selective deposition rightly (44%), where always saying “no selectivity” gets 25."], "members": [{"member": "Hf(NMe₂)₄ [tetrakis(dimethylamido)hafnium]", "note": "O–H* + Hf(NMe₂)₄ → O–Hf(NMe₂)₃* + HNMe₂. Its top is a constrained structure, and no saddle.", "rev-vdW-DF2": 1.98, "optB88-vdW": 1.58, "HSE06-D3(BJ)": 1.78, "ωB97M-V": 1.61}, {"member": "HfCl₄ [hafnium tetrachloride]", "note": "O–H* + HfCl₄ → O–HfCl₃* + HCl.", "r²SCAN+rVV10": 0.56, "rev-vdW-DF2": 0.81, "optB88-vdW": 0.58, "HSE06-D3(BJ)": 0.5, "ωB97M-V": 0.39}, {"member": "MoCl₅ [molybdenum pentachloride]", "note": "O–H* + MoCl₅ → O–MoCl₄* + HCl.", "r²SCAN+rVV10": 1.66, "rev-vdW-DF2": 1.91, "optB88-vdW": 1.66, "HSE06-D3(BJ)": 1.59}, {"member": "MoO₂Cl₂ [dichlorodioxomolybdenum]", "note": "O–H* + MoO₂Cl₂ → O–MoO₂Cl* + HCl.", "r²SCAN+rVV10": 0.99, "rev-vdW-DF2": 1.26, "optB88-vdW": 1.05, "HSE06-D3(BJ)": 1.0}, {"member": "Ru(tmm)(CO)₃ [tricarbonyl(trimethylenemethane)ruthenium]", "note": "[C₄H₁₂NSi]* + Ru(tmm)(CO)₃ → [C₄H₁₂NSi]Ru(tmm)(CO)₂* + CO, where the inhibitor's group is in square brackets.", "r²SCAN+rVV10": 1.52, "rev-vdW-DF2": 1.52, "optB88-vdW": 1.26, "HSE06-D3(BJ)": 1.54, "ωB97M-V": 1.42}]}, {"quantity": "the whole precursor's adsorption energy on the layer with one molecule missing, in eV", "methods_and_checks": ["Plane-wave PAW DFT on slabs in the DFT code. Learned potentials proposed the structures, r²SCAN+rVV10 converged them, and any other method is a single point on those. Energies have no zero-point terms. Each member has the fastest of its searched reactions, by transition-state theory at 250 °C and 10 Pa, so the sort can change along the series. A product can fall back until its by-product leaves, or until a further step uses it up, which is assumed to take a second. An H atom that splits off an arriving molecule on a metal is assumed not to return. The layer is one packing in a small periodic cell, on an ideal slab, and a missing molecule repeats in every cell. A real layer has a range of gaps, and boundaries and dirt, and can spread aside to make room. A co-reactant can also change it, as by hydrolysing a silane's remaining ligands. So these numbers don't say whether a real film grows. No barrier in a layer has been checked against a measurement. Forty cases on layers were searched again, from another seed and with twice the effort. In r²SCAN+rVV10, 76 bound states moved by 0.06 eV on average (5% of the binding), and three were lower by 0.2 to 0.9 eV. 126 reactions' tops moved by 0.15 eV (13% of their mean distance from the gas's level): 12 were lower by 0.2 to 1.3 eV, and 14 higher by 0.2 to 1.0. So the fastest rate at 250 °C moved over a hundredfold on 17 of 75 faces. Both searches share their potentials and their rules for sites, and can miss the same path. These are calculated steps on ideal slabs, and no forecast of whether or where a film grows, even where the methods agree. A rule that we built on such steps called 22 of 50 published cases of selective deposition rightly (44%), where always saying “no selectivity” gets 25."], "members": [{"member": "Hf(NMe₂)₄ [tetrakis(dimethylamido)hafnium]", "r²SCAN+rVV10": -1.16, "rev-vdW-DF2": -1.01, "optB88-vdW": -1.43, "HSE06-D3(BJ)": -1.21, "ωB97M-V": -1.2}, {"member": "HfCl₄ [hafnium tetrachloride]", "r²SCAN+rVV10": -1.76, "rev-vdW-DF2": -1.55, "optB88-vdW": -1.86, "HSE06-D3(BJ)": -1.93, "ωB97M-V": -1.89}, {"member": "MoO₂Cl₂ [dichlorodioxomolybdenum]", "r²SCAN+rVV10": -0.93, "rev-vdW-DF2": -0.75, "optB88-vdW": -0.98, "HSE06-D3(BJ)": -1.04}, {"member": "Ru(tmm)(CO)₃ [tricarbonyl(trimethylenemethane)ruthenium]", "r²SCAN+rVV10": -0.7, "rev-vdW-DF2": -0.65, "optB88-vdW": -0.92, "HSE06-D3(BJ)": -0.8, "ωB97M-V": -0.77}]}, {"quantity": "the energy of the fastest reaction's top on the layer with one molecule missing, from the reactants, in eV", "methods_and_checks": ["Plane-wave PAW DFT on slabs in the DFT code. Learned potentials proposed the structures, r²SCAN+rVV10 converged them, and any other method is a single point on those. Energies have no zero-point terms. Each member has the fastest of its searched reactions, by transition-state theory at 250 °C and 10 Pa, so the sort can change along the series. A product can fall back until its by-product leaves, or until a further step uses it up, which is assumed to take a second. An H atom that splits off an arriving molecule on a metal is assumed not to return. The layer is one packing in a small periodic cell, on an ideal slab, and a missing molecule repeats in every cell. A real layer has a range of gaps, and boundaries and dirt, and can spread aside to make room. A co-reactant can also change it, as by hydrolysing a silane's remaining ligands. So these numbers don't say whether a real film grows. No barrier in a layer has been checked against a measurement. Forty cases on layers were searched again, from another seed and with twice the effort. In r²SCAN+rVV10, 76 bound states moved by 0.06 eV on average (5% of the binding), and three were lower by 0.2 to 0.9 eV. 126 reactions' tops moved by 0.15 eV (13% of their mean distance from the gas's level): 12 were lower by 0.2 to 1.3 eV, and 14 higher by 0.2 to 1.0. So the fastest rate at 250 °C moved over a hundredfold on 17 of 75 faces. Both searches share their potentials and their rules for sites, and can miss the same path. These are calculated steps on ideal slabs, and no forecast of whether or where a film grows, even where the methods agree. A rule that we built on such steps called 22 of 50 published cases of selective deposition rightly (44%), where always saying “no selectivity” gets 25."], "members": [{"member": "Hf(NMe₂)₄ [tetrakis(dimethylamido)hafnium]", "note": "O–H* + Hf(NMe₂)₄ → O–Hf(NMe₂)₃* + HNMe₂.", "rev-vdW-DF2": -1.01, "optB88-vdW": -1.42, "HSE06-D3(BJ)": -1.18, "ωB97M-V": -1.13}, {"member": "HfCl₄ [hafnium tetrachloride]", "note": "O–H* + HfCl₄ → O–HfCl₃* + HCl. Its top is a constrained structure, and no saddle.", "r²SCAN+rVV10": -0.19, "rev-vdW-DF2": -0.06, "optB88-vdW": -0.35, "HSE06-D3(BJ)": -0.34, "ωB97M-V": -0.25}, {"member": "MoCl₅ [molybdenum pentachloride]", "note": "O–H* + MoCl₅ → O–MoCl₄* + HCl.", "r²SCAN+rVV10": -0.41, "rev-vdW-DF2": -0.2, "optB88-vdW": -0.53, "HSE06-D3(BJ)": -0.34}, {"member": "MoO₂Cl₂ [dichlorodioxomolybdenum]", "note": "O–H* + MoO₂Cl₂ → O–MoO₂Cl* + HCl.", "r²SCAN+rVV10": 0.1, "rev-vdW-DF2": 0.26, "optB88-vdW": 0.01, "HSE06-D3(BJ)": -0.01}, {"member": "Ru(tmm)(CO)₃ [tricarbonyl(trimethylenemethane)ruthenium]", "note": "Ru(tmm)(CO)₃ → Ru(tmm)(CO)₂* + CO.", "r²SCAN+rVV10": 0.99, "rev-vdW-DF2": 1.08, "optB88-vdW": 0.68, "HSE06-D3(BJ)": 0.97, "ωB97M-V": 0.8}]}]}